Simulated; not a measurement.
{"subject": "A substitution in water: the Si–O bond of Si(GeH₃)₃–OH, attacked in water by water, helped by H₃PO₄, with 3 further water molecules", "context": "The cluster is a free molecule that stands for one site of SiGe, with no lattice to hold it. The etchant is met in hot phosphoric acid. Clusters and etchants are crossed systematically, so this needn't be a workable etch, and one step's rate isn't a film's etch rate.", "cluster_smiles": "[GeH3][Si:1]([GeH3])([GeH3])[OH:2]", "etchant_smiles": "[OH2:3].OP(O)(O)=O", "numbered_atoms": "1 is the centre, 2 leaves it, and 3 or an atom like it attacks. Protons on N, O, S and halogens are free to move, so the names are of the starting forms.", "total_charge": 0, "method": {"search": "A learned potential (OrbMol-v2), with a correction for the solvent that we fitted to DFT, searched at random for the complexes, intermediates and saddles, with protons passing directly or by way of the other molecules. It kept only paths on which the named etchant breaks the named bond, though a water may bind the centre too, and which leave the cluster's other bonds whole. So an attack by another of the molecules, on another bond or on a capping group may be faster. Most of that search ran on a quicker network that we taught to copy the potential, which then refined the lowest. All structures are closed shells, so no path by way of radicals, or of the solid's own electrons and holes, was searched.", "structures_and_vibrations": "B3LYP-D4 in PySCF, in a C-PCM continuum of water with SMD's radii (but at least 2 Å for metals), then converged the lowest candidates, followed each saddle downhill to both its ends by relaxations in short steps, and gave the vibrations, by differences of its forces. Its basis is def2-SVP on H to F, and def2-TZVP on heavier atoms without the main groups' f functions, with diffuse functions on N, chalcogens and halogens. Every structure, vibration and energy here is from DFT or beyond. ", "energies": "Final energies are single points by PySCF, in the def2-TZVPD basis with density fitting, in SMD's continuum of water at 25 °C, with SMD18's radii for Br and I and at least 2 Å for each metal. Elements past Kr have def2's scalar-relativistic core potentials, and there is no other relativity, no spin–orbit coupling and no counterpoise correction. The second continuum is C-PCM, with 1.2 times the van der Waals radii (1.32 Å for H, and at least 2.4 Å for metals) and no surface tensions. The values in a vacuum are on the same structures. There most ions with two or more negative charges don't bind their last electrons, which only the basis holds in.", "charges_and_bond_orders": "Charges, Wiberg's bond orders (both in intrinsic atomic orbitals) and frontier levels are ωB97M-V's in SMD. Atoms are numbered by their lines in that point's own structure, and angles are in degrees.", "free_energies": "A free energy adds to each method's energy the zero-point and thermal terms of a rigid rotor and harmonic oscillator, with Grimme's free-rotor entropy for soft modes, at 1 mol/L. Each state is the lowest arrangement that was found for it, with no symmetry number or entropy of conformers, so values are for one bond. Changes of conformer and of hydrogen bonds, the moves of protons away from an intermediate's centre or within the reactants' and products' complexes, and a metal's uptake of water are all taken to be fast.", "barriers_and_rates": "The barrier is the largest rise in free energy along the path, from the separate reactants, their complex, or any intermediate that is reached before that rise's top. B3LYP-D4, with estimated thermal terms, judges which minima off the path are so reached. But where such a minimum seemed deep enough to raise the barrier, and its way in lay within about 30 kJ/mol of that top, ωB97M-V at 25 °C settles it for all methods. Every method's barrier is along the path that is lowest by ωB97M-V, which needn't be its own lowest. Rates are Eyring's, with no tunnelling or recrossing. The continuum is that of pure water at 25 °C at every temperature, which is a rough stand-in for a hot or concentrated bath, and its own entropy is counted in the energy. Bringing molecules together costs a gas's entropy here, so a barrier from the separate reactants probably grows too fast with temperature, by roughly 15 kJ/mol in 100 K, and these rates give no reliable activation energy."}, "known_errors": "These calculations missed their check against measurements, in every method. On 31 measured rates of molecules in water, ωB97M-V's barriers are 13 kJ/mol (17%) off on average, which is over a hundredfold in rate. It orders 49 of 53 clearly different pairs of molecules' rates rightly, but its differences are about as far off as the measured ones are large. Against 19 etch rates of Si, Ge and their compounds, each taken as one site's barrier, it's 27 kJ/mol (30%) off, and orders only 16 of 21 clear pairs rightly, so it doesn't predict selectivities. Its 22 activation energies are 30 kJ/mol (51%) too low on average. No molecule tested an oxidation, fluoride's attack on Si, or any bond of Si or Ge but Si–O, and nothing tested HfO₂, ZrO₂, a low-k film or any III–V compound but AlN. For Si–O bonds, ωB97M-V's barriers are 13 kJ/mol (19%) too high on average for four methylsiloxanes with H₃O⁺ and OH⁻, but 30 (30%) too low against six etch rates of silica. Water's own path also runs in such a bath, so a barrier above water's doesn't mean that this etchant slows the step. In our own tests, three new searches in place of the one, with an earlier and less thorough way of following them up, moved 102 barriers by 4 kJ/mol (6%) on average, 13 of them by over 10, and by at most 26. Converging and vibrating the structures again in a triple-zeta basis on every atom moved 21 smaller cases' barriers by 1.2 kJ/mol (1.4%) on average, and by at most 4. The forces leave out the grid's response. Adding it, on a finer grid, moved 34 structures' free energies by 0.3 kJ/mol on average (0.4% of a typical barrier), and by at most 3.", "separate_reactants": {"about": "The zero of every level is the cluster alone at 1 mol/L, and the etchant together with its waters at 1 mol/L, each in the continuum.", "cluster": {"centre": "Si2", "centre's_charge": 0.64, "centre's_neighbours": [{"atoms": "Si2–O1", "group": "OH, which leaves", "length_ang": 1.68, "bond_order": 0.74, "charge": -0.9, "hydrogen_bonds_accepted": 0}, {"atoms": "Si2–Ge3", "group": "GeH₃", "length_ang": 2.399, "bond_order": 0.94, "charge": 0.19, "angle_from_the_leaving_atom": 111}, {"atoms": "Si2–Ge4", "group": "GeH₃", "length_ang": 2.391, "bond_order": 0.97, "charge": 0.22, "angle_from_the_leaving_atom": 105}, {"atoms": "Si2–Ge5", "group": "GeH₃", "length_ang": 2.399, "bond_order": 0.94, "charge": 0.19, "angle_from_the_leaving_atom": 111}], "highest_filled_eV": -9.041, "lowest_empty_eV": 0.87}, "etchant_with_its_waters": {"molecules": "H₃PO₄ + 4 H₂O", "highest_filled_eV": -11.133}}, "mechanism": "associative: the centre takes a new group, and the bond breaks afterwards", "lowest_path_found": [{"point": "the reactants' complex", "molecules": "Ge₃SiH₁₀O + H₃PO₄ + 4 H₂O", "free_energy_at_25_C_kJ_per_mol": {"ωB97M-V": 15.4, "PBE0-D3(BJ)": 7.4, "r²SCAN-D4": 8.7, "LC-ωPBE-D3(BJ)": 12.2, "ωB97M-V in C-PCM": 22.8}, "energy_without_thermal_terms_by_ωB97M-V_kJ_per_mol": -49.1, "centre": "Si2", "centre's_charge": 0.62, "centre's_neighbours": [{"atoms": "Si2–O5", "group": "OH, which leaves", "length_ang": 1.675, "bond_order": 0.74, "charge": -0.89, "hydrogen_bonds_accepted": 1}, {"atoms": "Si2–Ge1", "group": "GeH₃", "length_ang": 2.395, "bond_order": 0.96, "charge": 0.2, "angle_from_the_leaving_atom": 107}, {"atoms": "Si2–Ge3", "group": "GeH₃", "length_ang": 2.399, "bond_order": 0.95, "charge": 0.2, "angle_from_the_leaving_atom": 112}, {"atoms": "Si2–Ge4", "group": "GeH₃", "length_ang": 2.397, "bond_order": 0.95, "charge": 0.21, "angle_from_the_leaving_atom": 110}]}, {"point": "saddle 1", "what": "Between the two ends of its descents, Si2–O14 forms, H28 moves from O9 to O12 and H31 moves from O12 to O5.", "unstable_mode_per_cm": "321i", "that_mode_mostly_changes": ["O12–H31", "O5–H31"], "free_energy_at_25_C_kJ_per_mol": {"ωB97M-V": 76.6, "PBE0-D3(BJ)": 79.9, "r²SCAN-D4": 79.4, "LC-ωPBE-D3(BJ)": 73.5, "ωB97M-V in C-PCM": 88.4}, "energy_without_thermal_terms_by_ωB97M-V_kJ_per_mol": 16.4, "centre": "Si2", "centre's_charge": 0.52, "centre's_neighbours": [{"atoms": "Si2–O5", "group": "OH₂, which leaves", "length_ang": 1.823, "bond_order": 0.53, "charge": -0.73, "hydrogen_bonds_accepted": 0}, {"atoms": "Si2–Ge1", "group": "GeH₃", "length_ang": 2.392, "bond_order": 0.98, "charge": 0.25, "angle_from_the_leaving_atom": 100}, {"atoms": "Si2–Ge3", "group": "GeH₃", "length_ang": 2.392, "bond_order": 0.97, "charge": 0.27, "angle_from_the_leaving_atom": 97}, {"atoms": "Si2–Ge4", "group": "GeH₃", "length_ang": 2.393, "bond_order": 0.97, "charge": 0.24, "angle_from_the_leaving_atom": 101}, {"atoms": "Si2–O14", "group": "OH₂", "length_ang": 2.52, "bond_order": 0.14, "charge": -0.76, "hydrogen_bonds_accepted": 0, "angle_from_the_leaving_atom": 176}], "other_changing_bonds": [{"atoms": "O5–H31", "length_ang": 1.139, "bond_order": 0.49}, {"atoms": "O9–H28", "length_ang": 1.494, "bond_order": 0.2}, {"atoms": "O12–H28", "length_ang": 1.032, "bond_order": 0.64}, {"atoms": "O12–H31", "length_ang": 1.29, "bond_order": 0.34}]}, {"point": "intermediate 1", "what": "an adduct", "molecules": "Ge₃SiH₁₃O₂⁺ + H₂PO₄⁻ + 3 H₂O", "free_energy_at_25_C_kJ_per_mol": {"ωB97M-V": 70.8, "PBE0-D3(BJ)": 76.7, "r²SCAN-D4": 79.6, "LC-ωPBE-D3(BJ)": 67.2, "ωB97M-V in C-PCM": 83.8}, "energy_without_thermal_terms_by_ωB97M-V_kJ_per_mol": 7.7, "centre": "Si2", "centre's_charge": 0.52, "centre's_neighbours": [{"atoms": "Si2–O5", "group": "OH₂, which leaves", "length_ang": 1.902, "bond_order": 0.44, "charge": -0.72, "hydrogen_bonds_accepted": 0}, {"atoms": "Si2–Ge1", "group": "GeH₃", "length_ang": 2.394, "bond_order": 0.97, "charge": 0.24, "angle_from_the_leaving_atom": 92}, {"atoms": "Si2–Ge3", "group": "GeH₃", "length_ang": 2.393, "bond_order": 0.97, "charge": 0.24, "angle_from_the_leaving_atom": 94}, {"atoms": "Si2–Ge4", "group": "GeH₃", "length_ang": 2.395, "bond_order": 0.97, "charge": 0.24, "angle_from_the_leaving_atom": 93}, {"atoms": "Si2–O6", "group": "OH₂", "length_ang": 2.184, "bond_order": 0.27, "charge": -0.73, "hydrogen_bonds_accepted": 0, "angle_from_the_leaving_atom": 179}]}, {"point": "saddle 2", "what": "Between the two ends of its descents, Si2–O5 breaks, H33 moves from O13 to O11 and H34 moves from O14 to O13.", "unstable_mode_per_cm": "77i", "that_mode_mostly_changes": ["Si2–O5", "O13–H34"], "free_energy_at_25_C_kJ_per_mol": {"ωB97M-V": 74.8, "PBE0-D3(BJ)": 78.9, "r²SCAN-D4": 78.5, "LC-ωPBE-D3(BJ)": 72.5, "ωB97M-V in C-PCM": 85.3}, "energy_without_thermal_terms_by_ωB97M-V_kJ_per_mol": 10.8, "centre": "Si2", "centre's_charge": 0.52, "centre's_neighbours": [{"atoms": "Si2–O5", "group": "OH₂, which leaves", "length_ang": 2.36, "bond_order": 0.2, "charge": -0.74, "hydrogen_bonds_accepted": 0}, {"atoms": "Si2–Ge1", "group": "GeH₃", "length_ang": 2.392, "bond_order": 0.97, "charge": 0.25, "angle_from_the_leaving_atom": 84}, {"atoms": "Si2–Ge3", "group": "GeH₃", "length_ang": 2.392, "bond_order": 0.97, "charge": 0.27, "angle_from_the_leaving_atom": 83}, {"atoms": "Si2–Ge4", "group": "GeH₃", "length_ang": 2.394, "bond_order": 0.97, "charge": 0.24, "angle_from_the_leaving_atom": 86}, {"atoms": "Si2–O14", "group": "OH₂", "length_ang": 1.866, "bond_order": 0.48, "charge": -0.72, "hydrogen_bonds_accepted": 0, "angle_from_the_leaving_atom": 176}], "other_changing_bonds": [{"atoms": "O13–H34", "length_ang": 1.362, "bond_order": 0.29}, {"atoms": "O14–H34", "length_ang": 1.094, "bond_order": 0.54}], "other_imaginary_modes_counted_as_real_per_cm": ["1i"]}, {"point": "the products' complex", "molecules": "Ge₃SiH₁₀O + H₃PO₄ + 4 H₂O", "free_energy_at_25_C_kJ_per_mol": {"ωB97M-V": 17.1, "PBE0-D3(BJ)": 11.0, "LC-ωPBE-D3(BJ)": 13.2}, "energy_without_thermal_terms_by_ωB97M-V_kJ_per_mol": -40.6, "centre": "Si2", "centre's_charge": 0.61, "centre's_neighbours": [{"atoms": "Si2–O5", "group": "OH₂, which leaves", "length_ang": 4.197, "bond_order": 0, "charge": -0.75, "hydrogen_bonds_accepted": 1}, {"atoms": "Si2–Ge1", "group": "GeH₃", "length_ang": 2.398, "bond_order": 0.95, "charge": 0.2}, {"atoms": "Si2–Ge3", "group": "GeH₃", "length_ang": 2.396, "bond_order": 0.97, "charge": 0.22}, {"atoms": "Si2–Ge4", "group": "GeH₃", "length_ang": 2.398, "bond_order": 0.96, "charge": 0.21}, {"atoms": "Si2–O12", "group": "OH", "length_ang": 1.681, "bond_order": 0.72, "charge": -0.86, "hydrogen_bonds_accepted": 1}]}], "barrier": {"at_25_C_kJ_per_mol": {"ωB97M-V": 76.6, "PBE0-D3(BJ)": 79.9, "r²SCAN-D4": 79.6, "LC-ωPBE-D3(BJ)": 73.5, "ωB97M-V in C-PCM": 88.4}, "range_over_the_methods_kJ_per_mol": 14.9, "that_range_as_percent_of_ωB97M-V's_barrier": 19, "by_ωB97M-V_it_runs": "from the separate reactants to saddle 1", "its_parts_by_ωB97M-V_kJ_per_mol": {"energy_in_a_vacuum": 28.7, "the_continuum": -12.3, "zero_point_energy": 1.3, "thermal_enthalpy": -0.3, "minus_T_times_entropy": 59.3}, "the_same_rise_by_the_structures'_B3LYP-D4_kJ_per_mol": 76.9}, "rates": [{"celsius": 25, "barrier_by_ωB97M-V_kJ_per_mol": 76.6, "log10_of_the_rate_per_second_with_1_mol_per_L_of_etchant": {"ωB97M-V": -0.6, "PBE0-D3(BJ)": -1.2, "r²SCAN-D4": -1.2, "LC-ωPBE-D3(BJ)": -0.1, "ωB97M-V in C-PCM": -2.7}, "log10_of_the_dilute_rate_constant_from_the_separate_reactants_by_ωB97M-V_L_per_mol_s": -0.6}, {"celsius": 80, "barrier_by_ωB97M-V_kJ_per_mol": 88.0, "log10_of_the_rate_per_second_with_1_mol_per_L_of_etchant": {"ωB97M-V": -0.2, "PBE0-D3(BJ)": -0.6, "r²SCAN-D4": -0.6, "LC-ωPBE-D3(BJ)": 0.3, "ωB97M-V in C-PCM": -1.9}}, {"celsius": 160, "barrier_by_ωB97M-V_kJ_per_mol": 104.6, "log10_of_the_rate_per_second_with_1_mol_per_L_of_etchant": {"ωB97M-V": 0.3, "PBE0-D3(BJ)": -0.1, "r²SCAN-D4": 0.0, "LC-ωPBE-D3(BJ)": 0.7, "ωB97M-V in C-PCM": -1.1}}], "another_path": {"mechanism": "direct: no adduct of the new group was found to lie on the path", "points": ["the reactants' complex", {"point": "saddle 3", "what": "Between the two ends of its descents, Si2–O6 forms, Si2–O5 breaks, H25 moves from O6 to O11, H29 moves from O10 to O14, H31 moves from O12 to O5 and H35 moves from O14 to O12.", "unstable_mode_per_cm": "163i", "that_mode_mostly_changes": ["O12–H31", "O5–H31"], "free_energy_at_25_C_kJ_per_mol": {"ωB97M-V": 82.7, "PBE0-D3(BJ)": 85.4, "r²SCAN-D4": 85.0, "LC-ωPBE-D3(BJ)": 79.6, "ωB97M-V in C-PCM": 99.0}, "energy_without_thermal_terms_by_ωB97M-V_kJ_per_mol": 20.7, "centre": "Si2", "centre's_charge": 0.5, "centre's_neighbours": [{"atoms": "Si2–O5", "group": "OH₂, which leaves", "length_ang": 1.833, "bond_order": 0.52, "charge": -0.73, "hydrogen_bonds_accepted": 0}, {"atoms": "Si2–Ge1", "group": "GeH₃", "length_ang": 2.391, "bond_order": 0.98, "charge": 0.26, "angle_from_the_leaving_atom": 101}, {"atoms": "Si2–Ge3", "group": "GeH₃", "length_ang": 2.398, "bond_order": 0.97, "charge": 0.26, "angle_from_the_leaving_atom": 94}, {"atoms": "Si2–Ge4", "group": "GeH₃", "length_ang": 2.395, "bond_order": 0.97, "charge": 0.24, "angle_from_the_leaving_atom": 97}, {"atoms": "Si2–O6", "group": "OH₂", "length_ang": 2.548, "bond_order": 0.14, "charge": -0.74, "hydrogen_bonds_accepted": 1, "angle_from_the_leaving_atom": 178}], "other_changing_bonds": [{"atoms": "O5–H31", "length_ang": 1.123, "bond_order": 0.51}, {"atoms": "O12–H31", "length_ang": 1.314, "bond_order": 0.33}, {"atoms": "O14–H35", "length_ang": 1.629, "bond_order": 0.14}]}, "the products' complex"], "barrier_at_25_C_kJ_per_mol": {"ωB97M-V": 82.7, "PBE0-D3(BJ)": 85.4, "r²SCAN-D4": 85.0, "LC-ωPBE-D3(BJ)": 79.6, "ωB97M-V in C-PCM": 99.0}}, "starts_in_the_search": 9121, "series": ["Si–OH, with H or GeH₃ on the centre, in which what changes is the number of GeH₃ groups on the centre", "Si(GeH₃)₃–OH with each etchant"], "structures_ang": {"the separate cluster": ["O -1.601 1.310 -0.637", "Si -0.357 0.302 -0.127", "Ge -1.096 -1.977 -0.010", "Ge 0.245 1.088 2.049", "Ge 1.526 0.444 -1.608", "H -1.980 1.153 -1.516", "H -2.286 -2.132 0.962", "H -1.546 -2.491 -1.396", "H 0.051 -2.884 0.485", "H -0.954 1.015 3.019", "H 0.738 2.549 1.998", "H 1.381 0.213 2.617", "H 2.654 -0.492 -1.122", "H 1.140 0.020 -3.042", "H 2.087 1.881 -1.673"], "the reactants' complex": ["Ge -0.484 0.308 -3.854", "Si -0.478 -1.009 -1.855", "Ge -2.369 -0.398 -0.511", "Ge -0.629 -3.339 -2.401", "O 0.966 -0.708 -1.061", "O -0.136 2.962 -0.791", "O -0.036 2.212 1.677", "P 1.122 1.199 1.990", "O 1.379 1.315 3.517", "O 0.814 -0.192 1.522", "O 2.447 1.770 1.363", "O 2.250 1.655 -1.258", "O 0.060 -0.238 5.042", "O -0.590 -1.949 3.057", "H 0.850 0.160 -4.619", "H -0.691 1.807 -3.543", "H -1.626 -0.146 -4.789", "H -2.378 1.105 -0.167", "H -3.656 -0.709 -1.307", "H -2.430 -1.196 0.808", "H 0.548 -3.784 -3.297", "H -1.941 -3.632 -3.159", "H -0.607 -4.210 -1.126", "H 2.469 1.754 0.353", "H -0.125 -1.352 2.420", "H 0.710 2.593 -1.134", "H -0.134 2.487 0.696", "H 0.852 0.682 4.146", "H -0.830 2.509 -1.297", "H 2.995 1.750 -1.869", "H 1.893 0.737 -1.367", "H 0.632 -0.685 5.685", "H -0.247 -0.949 4.416", "H 0.919 -0.580 -0.071", "H -1.520 -1.927 2.784"], "saddle 1": ["Ge -0.129 -4.078 -0.821", "Si 0.129 -1.739 -0.394", "Ge 1.178 -0.545 -2.181", "Ge -1.563 -0.875 1.062", "O 1.561 -1.776 0.734", "O 0.837 1.766 3.581", "O -0.789 2.720 1.730", "P -0.183 2.897 0.276", "O 0.933 1.917 0.018", "O 0.452 4.384 0.409", "O -1.305 2.917 -0.717", "O 2.253 0.404 1.547", "O -2.527 1.030 -2.233", "O -1.761 -1.571 -2.052", "H 0.499 -4.466 -2.175", "H 0.567 -4.899 0.288", "H -1.621 -4.462 -0.848", "H 2.567 -0.037 -1.746", "H 0.344 0.628 -2.714", "H 1.384 -1.549 -3.339", "H -0.950 -0.529 2.436", "H -2.287 0.358 0.508", "H -2.614 -1.987 1.277", "H 1.552 -2.425 1.460", "H 1.461 1.230 3.048", "H 1.385 2.443 4.009", "H -0.148 2.399 2.436", "H 1.758 1.070 0.933", "H 0.925 4.671 -0.389", "H 3.205 0.555 1.427", "H 1.929 -0.777 1.141", "H -2.393 1.348 -3.138", "H -2.039 1.679 -1.660", "H -2.062 -0.626 -2.117", "H -2.549 -2.077 -1.799"], "intermediate 1": ["Ge -2.134 0.002 0.632", "Si 0.134 0.629 1.076", "Ge 0.483 2.056 2.964", "Ge 2.034 0.290 -0.341", "O 0.443 -0.970 2.059", "O -0.189 2.481 -0.036", "O -0.836 1.185 -4.796", "P -1.048 0.804 -3.243", "O -2.582 0.317 -3.149", "O -0.223 -0.385 -2.875", "O -0.863 2.099 -2.510", "O 2.767 -0.960 3.268", "O 0.057 -3.171 0.805", "O -0.454 -2.838 -1.817", "H -2.944 1.188 0.078", "H -2.249 -1.177 -0.348", "H -2.773 -0.440 1.968", "H 1.870 2.729 2.886", "H -0.581 3.174 3.000", "H 0.406 1.265 4.287", "H 2.135 1.273 -1.519", "H 2.079 -1.156 -0.870", "H 3.289 0.483 0.547", "H 1.327 -1.016 2.546", "H -0.446 2.322 -1.002", "H -0.895 3.039 0.330", "H -0.873 0.419 -5.393", "H -3.231 1.029 -3.279", "H -0.399 -1.920 -2.190", "H 2.728 -0.398 4.059", "H 0.296 -1.858 1.564", "H -0.128 -3.022 -0.164", "H -0.732 -3.614 1.152", "H 0.161 -3.363 -2.351", "H 3.371 -0.497 2.665"], "saddle 2": ["Ge -0.307 -4.052 -0.984", "Si -0.304 -1.672 -0.749", "Ge 1.303 -0.547 -2.117", "Ge -1.407 -0.915 1.236", "O 1.559 -2.064 0.645", "O 1.026 1.973 3.525", "O -0.844 2.776 1.846", "P -0.422 2.834 0.318", "O 0.649 1.833 -0.007", "O 0.201 4.331 0.253", "O -1.674 2.786 -0.516", "O 2.194 0.405 1.576", "O -2.347 1.024 -2.308", "O -1.704 -1.316 -1.931", "H 0.806 -4.517 -1.945", "H -0.080 -4.730 0.383", "H -1.664 -4.529 -1.547", "H 2.554 -0.081 -1.360", "H 0.669 0.639 -2.866", "H 1.752 -1.577 -3.182", "H -0.459 -0.393 2.324", "H -2.453 0.164 0.898", "H -2.168 -2.131 1.816", "H 1.371 -2.643 1.401", "H 1.558 1.375 2.946", "H 1.634 2.680 3.790", "H -0.112 2.511 2.486", "H 1.644 0.959 0.946", "H 0.545 4.562 -0.626", "H 3.116 0.635 1.386", "H 1.851 -1.198 1.040", "H -1.938 1.328 -3.134", "H -2.044 1.675 -1.594", "H -1.992 -0.273 -2.092", "H -2.515 -1.850 -1.858"], "the products' complex": ["Ge -3.509 -1.478 1.329", "Si -1.842 -0.021 0.409", "Ge -0.832 1.266 2.159", "Ge -2.839 1.410 -1.236", "O 1.185 2.103 -1.577", "O 1.617 0.008 -3.218", "O 3.978 -0.721 1.264", "P 2.845 -0.503 0.204", "O 3.315 -0.817 -1.172", "O 1.676 -1.433 0.704", "O 2.380 0.984 0.396", "O -0.629 -0.932 -0.315", "O 3.203 -0.158 3.693", "O -0.839 -1.372 -2.941", "H -4.148 -2.354 0.228", "H -4.631 -0.656 1.999", "H -2.903 -2.420 2.392", "H -1.942 1.794 3.092", "H 0.129 0.399 3.002", "H -0.049 2.474 1.611", "H -1.857 2.510 -1.699", "H -3.259 0.600 -2.482", "H -4.091 2.103 -0.660", "H 1.869 1.426 -0.378", "H -0.958 -2.287 -3.242", "H 1.253 1.391 -2.270", "H 3.703 -0.528 2.221", "H 2.224 -0.386 -2.550", "H 0.802 -0.535 -3.181", "H 0.769 -1.251 0.287", "H -0.713 -1.156 -1.282", "H 2.270 0.109 3.635", "H 3.204 -0.926 4.287", "H 0.235 2.243 -1.438", "H -1.615 -0.889 -3.271"], "saddle 3": ["Ge 1.333 2.243 2.759", "Si 0.538 0.341 1.549", "Ge -1.826 -0.037 1.693", "Ge 1.983 -0.345 -0.234", "O 0.959 -1.011 2.713", "O -0.127 2.157 -0.110", "O 0.060 0.273 -3.245", "P -1.376 -0.130 -2.677", "O -2.399 0.138 -3.905", "O -1.347 -1.600 -2.380", "O -1.809 0.831 -1.608", "O 0.457 -3.248 1.889", "O 0.885 2.730 -2.650", "O -0.768 -3.370 -0.440", "H 0.174 3.219 3.041", "H 1.951 1.804 4.103", "H 2.406 2.984 1.938", "H -2.313 -1.167 0.774", "H -2.106 -0.454 3.155", "H -2.618 1.247 1.395", "H 2.399 0.814 -1.151", "H 1.395 -1.488 -1.076", "H 3.252 -0.886 0.467", "H 1.843 -1.005 3.123", "H -0.804 1.673 -0.674", "H -0.620 2.873 0.320", "H 0.328 1.227 -3.089", "H -2.292 -0.488 -4.640", "H -0.944 -2.645 -1.097", "H 1.278 -3.750 1.762", "H 0.747 -2.052 2.348", "H 0.351 3.442 -3.035", "H 0.632 2.707 -1.699", "H -1.625 -3.802 -0.307", "H 0.002 -3.227 0.989"]}, "run_times": ["search by a learned potential (OrbMol-v2) plus a model of solvation (35 atoms): 1,135 s on 32 vCPUs (Intel Xeon).", "convergence of saddles, with the descents to their ends, by B3LYP-D4 in C-PCM water, in PySCF, 7 runs (35 atoms): 609 to 2,524 s each on 16 vCPUs (AMD EPYC, Intel Xeon).", "relaxation of the lowest candidates by B3LYP-D4 in C-PCM water, in PySCF, 4 runs (35 atoms): 152 to 1,179 s each on 16 vCPUs (AMD EPYC, Intel Xeon).", "vibrations by B3LYP-D4 in C-PCM water, in PySCF, 12 runs (35 atoms): 884 to 1,582 s each on 32 vCPUs (AMD EPYC, Intel Xeon).", "search by a learned potential (OrbMol-v2) plus a model of solvation, 2 runs (15 to 20 atoms): 23 to 636 s each on 16 vCPUs (AMD EPYC, Intel Xeon).", "relaxation of the lowest candidates by B3LYP-D4 in C-PCM water, in PySCF, 2 runs (15 to 20 atoms): 36 to 182 s each on 8 vCPUs (AMD EPYC).", "vibrations by B3LYP-D4 in C-PCM water, in PySCF, 2 runs (15 to 20 atoms): 199 to 343 s each on 16 vCPUs (AMD EPYC, Intel Xeon).", "search by a learned potential (OrbMol-v2) plus a model of solvation (3 atoms): 10 s on 4 vCPUs (AMD EPYC).", "relaxation of the lowest candidates by B3LYP-D4 in C-PCM water, in PySCF (3 atoms): 17 s on 4 vCPUs (AMD EPYC).", "vibrations by B3LYP-D4 in C-PCM water, in PySCF (3 atoms): 7 s on 4 vCPUs (AMD EPYC).", "def2-TZVPD single points in PySCF, in four functionals in SMD water, and in ωB97M-V also in C-PCM and a vacuum, 6 runs (35 atoms): 1,570 to 2,105 s each on 8 vCPUs (AMD EPYC).", "def2-TZVPD single points in PySCF, in four functionals in SMD water, and in ωB97M-V also in C-PCM and a vacuum, 3 runs (3 to 20 atoms): 18 to 464 s each on 4 vCPUs (AMD EPYC, Intel Xeon)."]}